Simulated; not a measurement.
{"material": "Pna2₁ MgGeN₂(100) on P2₁/c HfO₂(10-1)", "family": "junctions of semiconductors and insulators", "design": {"substrate": "HfO2", "film": "MgGeN2", "fit": 1}, "method": "One abrupt interface between two stoichiometric slabs in vacuum, at 0 K, with the film strained to the substrate. Indices are on the axes of each space group's standard setting. Each crystal was relaxed beforehand in r²SCAN+rVV10 in VASP. The learned potential PET-MAD ranked its faces and endings, and with D3 chose the arrangement, and but for magnetic metals and some other magnets set the film's thinning and inner displacements and each slab's far face, which DFT holds as they are. r²SCAN+rVV10 in our DFT code (PAW, 480 eV, dipole correction) relaxed up to 6 Å on each side of the interface, and the same atoms of each slab alone, for up to three pairs of endings. The values are those of the pair with the highest work of separation less the cost of its two cuts, which is the potential's less what the bare slabs gain in DFT. Band edges are those of the unstrained bulk crystals in HSE06, plus any spin–orbit shift from r²SCAN in VASP, lined up by the atoms' potentials in each slab's middle, and followed to the interface along any field there.", "check_against_measurements": {"summary": "The valence offsets were compared with published measurements on 103 pairs, whatever face was measured, and the conduction offsets on 40, many of them derived from measured gaps. They were 0.91 and 0.93 eV off (root mean square). Half of the valence offsets were within 0.38 eV, but 19 missed by over 1 eV, and the worst by 3.9 eV. Sorted afterwards, those with a face that is said to be made neutral by a partly filled plane, or with a warning of a field, did no better than predicting no change, and those with a gap of over 6 eV were about 1.2 eV off. The work and the dipole are unchecked. About a fifth of the library was added after this comparison: most of its magnets, ordered alloys and semimetals, every crystal of over 24 atoms, and those with Pr, Nd or a noble gas.", "properties": {"valence offset": {"bar": "missed, with a mean error in a change of 0.92 eV, against a bar of 0.35 and 1.76 for predicting no change", "least_change_taken_as_resolved": "0.95 eV"}, "conduction offset": {"bar": "missed, with a mean error in a change of 0.70 eV, against a bar of 0.35 and 1.42 for predicting no change", "least_change_taken_as_resolved": "0.95 eV"}}}, "warnings": ["Nothing tests how far the two crystals would react in time, or whether this interface could be grown. Other faces, endings or oxygen contents can give very different values."], "caution": "Some of these results are doubtful; see the notes after them.", "substrate": {"formula": "HfO2", "space_group": "P2_1/c", "lattice_lengths_A": [5.093, 5.17, 5.267], "face": "(10-1)", "cells_in_the_ending": 1, "outer_planes_before_relaxing": "O, HfO at 0.7 Å, HfO at 1.1 Å, O₂ at 1.9 Å (the cut goes through a plane of O₂, and leaves it partly filled, with O)", "on_the_relaxed_bare_face": "each element's outermost atom lies at a depth of 0.0 Å for O and 1.0 Å for Hf", "hse06_gap_eV": 5.67, "r2scan_rvv10_gap_without_spin_orbit_coupling_eV": 4.57, "spin_orbit_coupling_included": true, "bare_ionisation_energy_eV": 7.58, "bare_electron_affinity_eV": 1.91}, "film": {"formula": "MgGeN2", "space_group": "Pna2_1", "lattice_lengths_A": [5.491, 6.593, 5.162], "face": "(100)", "cells_in_the_ending": 1, "outer_planes_before_relaxing": "MgGeN₂, MgGeN₂ at 1.0 Å, MgGeN₂ at 2.9 Å", "on_the_relaxed_bare_face": "each element's outermost atom lies at a depth of 0.0 Å for N, 0.1 Å for Mg and 0.5 Å for Ge", "note": "The lattice lengths are the unstrained crystal's, and the bare levels the strained film's.", "hse06_gap_eV": 4.17, "r2scan_rvv10_gap_without_spin_orbit_coupling_eV": 3.33, "spin_orbit_coupling_included": true, "bare_ionisation_energy_eV": 6.42, "bare_electron_affinity_eV": 2.25}, "fit": "1 cell of MgGeN₂(100) on 1 of HfO₂(10-1), with [001] along [010], in 34.6 Å² and 116 atoms; the film is strained by +1.6% and +0.2% in the plane and −0.7% along its normal", "values": {"valence_offset_eV": 0.98, "conduction_offset_eV": -0.52, "work_of_separation_J_per_m2": 2.23, "shortest_distance_across_A": 1.8, "interface_dipole_eV": -0.18, "alignment": "straddling (type I), with the lower conduction edge in MgGeN₂ and the higher valence edge in MgGeN₂"}, "standard_errors": {}, "definitions": {"valence_offset_eV": "The film's valence edge less the substrate's.", "conduction_offset_eV": "The film's conduction edge less the substrate's.", "work_of_separation_J_per_m2": "The energy to part the interface into two relaxed slabs, with the film still strained.", "shortest_distance_across_A": "The shortest distance between an atom of the substrate and one of the film.", "interface_dipole_eV": "How far joining raises the film's levels against the substrate's, from where a common vacuum level puts them."}, "search": ["the learned potential PET-MAD, with D3's dispersion, relaxed 32 placings, and has a work of separation of 2.25 J/m² for this one", "HfO₂ ends, before relaxing and in one cell of its face, in O, HfO at 0.7 Å, HfO at 1.1 Å, O₂ at 1.9 Å (the cut goes through a plane of O₂, and leaves it partly filled, with O)", "MgGeN₂ ends, before relaxing and in one cell of its face, in MgGeN₂, MgGeN₂ at 1.0 Å, MgGeN₂ at 2.9 Å"], "other_endings": [], "bonding": "shortest distance across 1.80 Å (Ge–O, the film's atom first); contacts within 1.17 times their covalent radii and 0.7 Å of both atoms' shortest: Ge–O 2.9 per nm² at 1.80 Å, N–Hf 5.8 per nm² at 2.07–2.28 Å", "structure": {"cell_A": [[5.17, 0.0, 0.0], [0.0, 6.701, 0.0], [0.0, 0.0, 51.84]], "symbols": "O Hf O O Hf O O Hf O O Hf O O Hf O O Hf O O Hf O O Hf O O Hf O O Hf O O Hf O O Hf O O Hf O O Hf O O Hf O O Hf O O Hf O O Hf O O Hf O O Hf O N Mg Ge N N Ge Mg N N Mg Ge N N Ge Mg N N Mg Ge N N Ge Mg N N Mg Ge N N Ge Mg N N Mg Ge N N Ge Mg N N Mg Ge N N Ge Mg N N Mg Ge N N Ge Mg N", "substrate_atoms": 60, "positions_from_the_learned_potential_A": [[4.76, 5.87, 6.8], [5.0, 0.94, 7.74], [3.95, 2.89, 7.71], [1.23, 2.55, 7.92], [0.09, 4.4, 8.12], [0.97, 6.37, 8.76], [3.5, 0.72, 8.97], [2.74, 2.69, 9.41], [3.85, 4.68, 9.61], [1.33, 4.21, 9.95], [2.38, 6.15, 10.16], [1.71, 1.39, 10.69], [4.29, 2.51, 10.88], [4.95, 4.4, 11.52], [3.93, 6.39, 11.68], [1.25, 5.92, 11.95], [0.21, 1.22, 12.05], [0.85, 3.14, 12.72], [3.43, 4.24, 12.88], [2.8, 6.17, 13.51], [3.84, 1.45, 13.65], [1.33, 0.97, 13.92], [2.37, 2.94, 14.06], [1.74, 4.88, 14.69], [4.32, 5.98, 14.85], [4.96, 1.21, 15.49], [3.92, 3.19, 15.63], [1.25, 2.71, 15.89], [0.21, 4.68, 16.03], [0.85, 6.62, 16.67], [3.43, 1.02, 16.83], [2.8, 2.96, 17.46], [3.84, 4.93, 17.6], [1.33, 4.45, 17.87], [2.37, 6.43, 18.01], [1.74, 1.66, 18.64], [4.32, 2.76, 18.8], [4.96, 4.7, 19.44], [3.92, 6.67, 19.58], [1.25, 6.19, 19.84], [0.21, 1.47, 19.98], [0.85, 3.4, 20.61], [3.43, 4.5, 20.78], [2.78, 6.43, 21.42], [3.84, 1.68, 21.57], [1.3, 1.22, 21.83], [2.37, 3.2, 21.96], [1.65, 5.13, 22.52], [4.11, 6.29, 23.0], [4.96, 1.5, 23.44], [3.89, 3.39, 23.53], [1.28, 2.96, 23.78], [0.2, 4.91, 23.95], [0.94, 0.2, 24.51], [3.63, 1.4, 25.12], [2.69, 3.22, 25.48], [3.95, 4.97, 25.49], [1.39, 4.78, 25.63], [2.61, 6.43, 25.62], [1.06, 2.29, 26.43], [0.43, 1.38, 45.04], [2.42, 1.29, 44.95], [2.37, 4.59, 44.54], [0.63, 4.51, 44.74], [3.23, 3.06, 44.22], [5.12, 2.86, 44.18], [5.11, 6.37, 44.14], [3.02, 6.2, 44.0], [0.41, 2.85, 42.31], [2.52, 2.94, 42.19], [2.47, 6.34, 42.16], [0.62, 6.45, 42.11], [3.22, 1.16, 41.46], [5.09, 1.31, 41.4], [5.11, 4.64, 41.36], [3.0, 4.78, 41.27], [0.42, 1.43, 39.6], [2.52, 1.28, 39.52], [2.48, 4.65, 39.47], [0.62, 4.51, 39.39], [3.2, 3.1, 38.75], [5.06, 2.96, 38.67], [5.11, 6.33, 38.62], [3.01, 6.18, 38.53], [0.42, 2.83, 36.88], [2.53, 2.98, 36.79], [2.48, 6.31, 36.74], [0.62, 6.45, 36.66], [3.2, 1.16, 36.02], [5.07, 1.3, 35.94], [5.11, 4.63, 35.89], [3.01, 4.78, 35.81], [0.42, 1.43, 34.15], [2.52, 1.28, 34.06], [2.48, 4.65, 34.02], [0.62, 4.51, 33.93], [3.2, 3.1, 33.3], [5.06, 2.96, 33.21], [5.11, 6.33, 33.16], [3.01, 6.18, 33.08], [0.42, 2.83, 31.44], [2.52, 2.99, 31.35], [2.49, 6.31, 31.28], [0.62, 6.43, 31.23], [3.19, 1.18, 30.58], [5.05, 1.28, 30.53], [5.14, 4.62, 30.44], [3.04, 4.77, 30.32], [0.4, 1.39, 28.78], [2.51, 1.41, 28.57], [2.55, 4.72, 28.52], [0.7, 4.51, 28.49], [3.36, 3.18, 27.66], [0.06, 2.93, 27.78], [5.06, 6.3, 27.75], [2.93, 6.33, 27.66]], "relaxed_positions_A": [[4.76, 5.87, 6.8], [5.0, 0.94, 7.74], [3.95, 2.89, 7.71], [1.23, 2.55, 7.92], [0.09, 4.4, 8.12], [0.97, 6.37, 8.76], [3.5, 0.72, 8.97], [2.74, 2.69, 9.41], [3.85, 4.68, 9.61], [1.33, 4.21, 9.95], [2.38, 6.15, 10.16], [1.71, 1.39, 10.69], [4.29, 2.51, 10.88], [4.95, 4.4, 11.52], [3.93, 6.39, 11.68], [1.25, 5.92, 11.95], [0.21, 1.22, 12.05], [0.85, 3.14, 12.72], [3.43, 4.24, 12.88], [2.8, 6.17, 13.51], [3.84, 1.45, 13.65], [1.33, 0.97, 13.92], [2.37, 2.94, 14.06], [1.74, 4.88, 14.69], [4.32, 5.98, 14.85], [4.96, 1.21, 15.49], [3.92, 3.19, 15.63], [1.25, 2.71, 15.89], [0.21, 4.68, 16.03], [0.85, 6.62, 16.67], [3.43, 1.02, 16.83], [2.8, 2.96, 17.46], [3.84, 4.93, 17.6], [1.33, 4.45, 17.87], [2.37, 6.43, 18.01], [1.74, 1.66, 18.64], [4.32, 2.76, 18.8], [4.96, 4.7, 19.44], [3.92, 6.67, 19.58], [1.25, 6.19, 19.84], [0.21, 1.47, 19.98], [0.85, 3.4, 20.61], [3.43, 4.5, 20.78], [2.78, 6.44, 21.42], [3.84, 1.68, 21.57], [1.31, 1.22, 21.83], [2.37, 3.2, 21.96], [1.65, 5.14, 22.52], [4.11, 6.29, 22.99], [4.96, 1.5, 23.44], [3.88, 3.39, 23.53], [1.27, 2.97, 23.77], [0.2, 4.92, 23.94], [0.93, 0.2, 24.5], [3.63, 1.4, 25.11], [2.69, 3.22, 25.48], [3.95, 4.98, 25.49], [1.4, 4.79, 25.63], [2.61, 6.44, 25.62], [1.05, 2.29, 26.41], [0.44, 1.37, 45.04], [2.44, 1.29, 44.95], [2.38, 4.58, 44.54], [0.64, 4.5, 44.74], [3.25, 3.05, 44.22], [5.14, 2.85, 44.18], [5.12, 6.36, 44.15], [3.03, 6.19, 44.0], [0.42, 2.84, 42.32], [2.54, 2.93, 42.19], [2.48, 6.33, 42.16], [0.64, 6.44, 42.11], [3.24, 1.15, 41.47], [5.1, 1.3, 41.4], [5.12, 4.63, 41.36], [3.01, 4.77, 41.28], [0.44, 1.42, 39.61], [2.54, 1.27, 39.52], [2.49, 4.64, 39.47], [0.63, 4.5, 39.39], [3.22, 3.09, 38.75], [5.08, 2.95, 38.67], [5.12, 6.32, 38.62], [3.02, 6.17, 38.54], [0.44, 2.82, 36.88], [2.54, 2.97, 36.8], [2.49, 6.3, 36.75], [0.63, 6.44, 36.66], [3.22, 1.15, 36.03], [5.08, 1.29, 35.94], [5.12, 4.62, 35.9], [3.02, 4.77, 35.81], [0.44, 1.42, 34.15], [2.54, 1.27, 34.07], [2.49, 4.64, 34.02], [0.63, 4.5, 33.94], [3.22, 3.09, 33.3], [5.08, 2.95, 33.22], [5.12, 6.32, 33.17], [3.02, 6.17, 33.08], [0.44, 2.82, 31.44], [2.54, 2.98, 31.35], [2.5, 6.31, 31.28], [0.63, 6.42, 31.22], [3.2, 1.17, 30.58], [5.06, 1.27, 30.53], [5.15, 4.61, 30.44], [3.05, 4.76, 30.33], [0.41, 1.38, 28.77], [2.52, 1.4, 28.57], [2.56, 4.71, 28.51], [0.7, 4.5, 28.49], [3.36, 3.18, 27.65], [0.06, 2.92, 27.77], [5.08, 6.29, 27.73], [2.93, 6.33, 27.66]], "largest_force_eV_per_A": 0.079}, "notes_on_the_results": {"warnings": ["HfO₂'s bare levels, and so the dipole, are those of its partly filled plane, and may be far from a real surface's. So may the line-up, where the crystals hardly bond.", "The crystals have begun to react or mix, and the values include that. These atoms have lost at least half of their shortest bonds to their own crystal, and are bonded to the other: 1 O of HfO₂ (from Hf to Ge)."]}, "run_times": ["structure search with the learned potential PET-MAD and D3 (116 atoms): 269 s on 16 vCPUs (AMD EPYC).", "r²SCAN+rVV10 potentials and edges of a bulk crystal in our DFT code, 2 runs (12 to 16 atoms): 9 to 13 s each on 16 vCPUs (AMD EPYC).", "HSE06 band edges of a bulk crystal in our DFT code, 2 runs (12 to 16 atoms): 9 to 14 s each on 16 vCPUs (AMD EPYC).", "r²SCAN+rVV10 relaxation of a slab in our DFT code, 3 runs (56 to 116 atoms): 48 to 305 s each on 16 vCPUs (AMD EPYC, Intel Xeon).", "r²SCAN+rVV10 single point of a slab in our DFT code, 3 runs (56 to 116 atoms): 25 to 133 s each on 16 vCPUs (AMD EPYC, Intel Xeon)."]}